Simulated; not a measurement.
{"property": "energy of slip along a plane", "host": "ZnSe", "host_structure": "zinc-blende", "slip": "slip by 1/2[1 -1 0] on (1 1 1), in the glide set", "series": ["The slip by 1/2[1 -1 0] on (1 1 1), in the glide set in zinc-blende crystals", "Slip in zinc-blende ZnSe"], "definition": "It's the generalised stacking-fault energy: the excess over the perfect crystal, for each unit of area, as the crystal above a plane slips on that below. Its highest value is the unstable fault energy, and isn't a dislocation's Peierls barrier. On the straight path the atoms and the cell relax only along the normal. Its second half mirrors its first. On the free path they also relax sideways, at right angles to the vector. No atom relaxes along the vector, and the plane keeps its smallest cell, so a lower route may exist.", "method": "r²SCAN, with plane waves and PAW, in a leaning periodic cell of 14 atoms with no vacuum, and one slip plane in its 23 Å. The learned potential PET-MAD mapped 165 shifts, up to 1.4 Å to either side of the straight path. Its lowest route gave the free path's starts. The plane waves faded out smoothly about a cutoff of 450 eV, with Gaussian smearing of 0.05 eV, and energies are taken to zero width. It was relaxed on 7×7×1 k-points, and its energy is on 12×12×1. The DFT code's search for lower electronic states ran on each final structure, and included magnetic ones. HSE06, PBEsol and LDA repeated the highest points as single points on r²SCAN's structures, at 300, 300 and 300 eV. The structures were scaled by 0.994 for PBEsol and 0.983 for LDA, which brings the pure host to that functional's own volume. HSE06 took the coarser mesh, and its energies add r²SCAN's change from that to the finer one. There is no spin–orbit coupling, and no vibration or temperature. Neighbours are listed out to 2.99 Å, or to 1.22 times the nearest one's distance if that is more.", "known_errors": "The energy of slip hasn't been checked against measurements. Cells half as long again moved six curves' tops by 0.3% on average. A search on a wider grid, with about four times the points, found no lower unbroken path for any of 20 curves drawn at random.", "geometry_r2SCAN": {"vector_in_the_printed_cells_ang": [2.003, -3.47, 0.0], "its_length_ang": 4.007, "gap_between_the_atomic_planes_ang": 0.818}, "straight_path": {"highest_energy_mJ_per_m2": {"r2SCAN": 2480, "HSE06": 2488, "PBEsol": 2475, "LDA": 2663}, "agreement": "The methods agree on the sign. They span 188, or 7% of their mean size.", "its_share_of_the_vector": 0.5, "steepest_slope_r2SCAN_GPa": 22.26, "curve_r2SCAN": {"share_of_the_vector": [0.071, 0.143, 0.214, 0.286, 0.357, 0.429, 0.5], "energy_mJ_per_m2": [246, 828, 1434, 1910, 2236, 2421, 2480], "restoring_stress_GPa": [16.28, 22.26, 19.24, 13.95, 8.82, 4.16, 0.0], "expansion_along_the_normal_ang": [0.09, 0.28, 0.49, 0.65, 0.76, 0.83, 0.85], "gap_on_the_mesh_eV": [2.09, 1.45, 0.82, 0.37, 0.09, 0.04, 0.05], "shortest_distance_across_the_plane_ang": ["Se–Zn 2.27", "Se–Zn 2.18", "Se–Zn 2.15", "Se–Zn 2.14", "Se–Zn 2.13", "Se–Zn 2.13", "Se–Zn 2.14"]}, "at_the_highest_point_r2SCAN": {"on_the_coarser_mesh_mJ_per_m2": 2483, "nearest_inequivalent_atoms": [{"element": "Se", "height_ang": -4.13, "neighbours_ang": "1 Zn at 2.426, 3 Zn at 2.458", "bader_charge_e": -0.82}, {"element": "Zn", "height_ang": -3.3, "neighbours_ang": "1 Se at 2.402, 3 Se at 2.458", "bader_charge_e": 0.87}, {"element": "Se", "height_ang": -0.9, "neighbours_ang": "1 Zn at 2.135, 1 Zn at 2.402", "bader_charge_e": -0.78}, {"element": "Zn", "height_ang": 0.9, "neighbours_ang": "1 Se at 2.135, 1 Se at 2.355", "bader_charge_e": 0.71}, {"element": "Se", "height_ang": 3.25, "neighbours_ang": "1 Zn at 2.355, 3 Zn at 2.464", "bader_charge_e": -0.82}, {"element": "Zn", "height_ang": 4.1, "neighbours_ang": "1 Se at 2.423, 3 Se at 2.464", "bader_charge_e": 0.84}], "cell_ang": [[4.007, 0.0, 0.0], [2.003, 3.47, 0.0], [-1.002, -0.578, 23.756]], "atoms_ang": ["Zn 2.003 1.157 0.557", "Se 2.003 1.157 2.982", "Zn 4.007 2.313 3.833", "Se 4.007 2.313 6.258", "Zn 0.000 0.000 7.088", "Se 0.000 0.000 9.490", "Zn 5.009 2.892 11.285", "Se 5.009 2.892 13.639", "Zn 1.002 0.578 14.488", "Se 1.002 0.578 16.911", "Zn 3.005 1.735 17.764", "Se 3.005 1.735 20.188", "Zn 5.009 2.892 21.039", "Se 5.009 2.892 23.463"]}}, "free_path": {"highest_energy_mJ_per_m2": {"r2SCAN": 714, "HSE06": 708, "PBEsol": 750, "LDA": 820}, "agreement": "The methods agree on the sign. They span 112, or 15% of their mean size.", "its_share_of_the_vector": 0.25, "curve_r2SCAN": {"share_of_the_vector": [0.071, 0.143, 0.214, 0.25, 0.286, 0.357, 0.429, 0.5, 0.571, 0.643, 0.714, 0.786, 0.857, 0.929], "energy_mJ_per_m2": [209, 524, 692, 714, 695, 531, 223, 18.8, 223, 531, 695, 692, 524, 209], "restoring_stress_GPa": [11.76, 8.9, 2.95, 0.1, -2.76, -8.62, -11.5, 0.0, 11.5, 8.62, 2.76, -2.95, -8.9, -11.76], "expansion_along_the_normal_ang": [0.08, 0.19, 0.26, 0.27, 0.27, 0.2, 0.09, 0.03, 0.09, 0.2, 0.27, 0.26, 0.19, 0.08], "move_to_the_side_ang": [-0.1, -0.3, -0.5, -0.6, -0.7, -0.9, -1.07, -1.15, -1.07, -0.9, -0.7, -0.5, -0.3, -0.1], "gap_on_the_mesh_eV": [2.12, 1.76, 1.58, 1.55, 1.58, 1.76, 2.12, 2.34, 2.12, 1.76, 1.58, 1.58, 1.76, 2.12], "shortest_distance_across_the_plane_ang": ["Se–Zn 2.32", "Se–Zn 2.29", "Se–Zn 2.30", "Se–Zn 2.31", "Se–Zn 2.30", "Se–Zn 2.30", "Se–Zn 2.32", "Se–Zn 2.46", "Se–Zn 2.32", "Se–Zn 2.30", "Se–Zn 2.30", "Se–Zn 2.30", "Se–Zn 2.29", "Se–Zn 2.32"]}, "at_the_highest_point_r2SCAN": {"on_the_coarser_mesh_mJ_per_m2": 718, "nearest_inequivalent_atoms": [{"element": "Se", "height_ang": -3.83, "neighbours_ang": "1 Zn at 2.442, 1 Zn at 2.451, 2 Zn at 2.457", "bader_charge_e": -0.83}, {"element": "Zn", "height_ang": -3.0, "neighbours_ang": "1 Se at 2.432, 1 Se at 2.451, 2 Se at 2.457", "bader_charge_e": 0.85}, {"element": "Se", "height_ang": -0.57, "neighbours_ang": "2 Zn at 2.308, 1 Zn at 2.432", "bader_charge_e": -0.85}, {"element": "Zn", "height_ang": 0.57, "neighbours_ang": "2 Se at 2.308, 1 Se at 2.416", "bader_charge_e": 0.82}, {"element": "Se", "height_ang": 2.99, "neighbours_ang": "1 Zn at 2.416, 1 Zn at 2.453, 2 Zn at 2.458", "bader_charge_e": -0.83}, {"element": "Zn", "height_ang": 3.82, "neighbours_ang": "1 Se at 2.443, 1 Se at 2.453, 2 Se at 2.458", "bader_charge_e": 0.84}], "cell_ang": [[4.007, 0.0, 0.0], [2.003, 3.47, 0.0], [1.982, -0.012, 23.174]], "atoms_ang": ["Zn 2.008 1.159 0.365", "Se 2.009 1.160 2.807", "Zn 4.013 2.317 3.637", "Se 4.006 2.313 6.080", "Zn 4.002 -0.003 6.902", "Se 3.980 -0.015 9.334", "Zn 3.980 3.455 10.480", "Se 3.986 3.458 12.896", "Zn 3.983 1.143 13.723", "Se 3.991 1.147 16.166", "Zn 5.994 2.304 16.995", "Se 5.994 2.304 19.438", "Zn 3.990 3.460 20.267", "Se 1.987 -0.010 22.710"]}}, "perfect_crystal_r2SCAN": {"space_group": "F-43m (216)", "unstrained_cell_to_which_the_indices_refer": {"a_ang": 5.667, "b_ang": 5.667, "c_ang": 5.667, "alpha": 90.0, "beta": 90.0, "gamma": 90.0}, "bulk_modulus_at_fixed_shape_and_sites_GPa": 65, "unstrained_gap_eV": 1.88, "atoms": [{"element": "Zn", "neighbours_ang": "4 Se at 2.454", "bader_charge_e": 0.84}, {"element": "Se", "neighbours_ang": "4 Zn at 2.454", "bader_charge_e": -0.84}]}, "run_times": ["r²SCAN relaxation of the perfect crystal, in the DFT code (2 atoms): 9 s on 8 vCPUs (AMD EPYC).", "a search of paths of slip on the learned potential PET-MAD (8 atoms): 24 s on 16 vCPUs (AMD EPYC).", "r²SCAN single points of the perfect crystal, in the DFT code (14 atoms): 118 s on 8 vCPUs (Intel Xeon).", "r²SCAN relaxations and single points along a slip, in the DFT code, 4 runs (14 atoms): 92 to 1,344 s each on 16 vCPUs (AMD EPYC, Intel Xeon, Intel Xeon 6975P-C).", "HSE06 single points on r²SCAN's structures, in the DFT code (14 atoms): 382 s on 16 vCPUs (AMD EPYC 9755).", "PBEsol search for the perfect crystal's volume, in the DFT code (2 atoms): 4 s on 8 vCPUs (AMD EPYC).", "PBEsol single points on r²SCAN's structures, in the DFT code (14 atoms): 90 s on 16 vCPUs (AMD EPYC 9755).", "LDA search for the perfect crystal's volume, in the DFT code (2 atoms): 4 s on 8 vCPUs (AMD EPYC).", "LDA single points on r²SCAN's structures, in the DFT code (14 atoms): 96 s on 16 vCPUs (Intel Xeon)."]}